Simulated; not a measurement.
{"formula": "Mg13Mn", "space_group": "C2/m", "property": "altermagnetism and spin splitting", "method": {"name": "r²SCAN", "program": "dft", "known_error": "Its classing of a given order agreed with a second analysis for all 137 antiferromagnets in our tests, so it is as sure as the calculated order and structure."}, "notes": ["In the calculated order, spins are opposed in all of the Mn–Mn pairs at 5.72 Å and in none at 7.69 Å. The real crystal's pattern can be another.", "The remaining notes are on the crystal's structure and ground state.", "r²SCAN can give a metal moments that are too large, or that the real one lacks, and can choose the wrong order."], "structure": {"cell": {"a": 12.634, "b": 8.781, "c": 5.722, "beta": 101.84}, "sites": [["Mg", "2a", 0, 0, 0], ["Mg", "4i", 0.2168, 0, 0.367], ["Mg", "4i", 0.3894, 0, 0.0925], ["Mg", "8j", 0.0796, 0.2964, 0.3166], ["Mg", "8j", 0.1734, 0.1729, 0.81], ["Mn", "2c", 0, 0, 0.5]], "relaxed_in": "r²SCAN", "starting_structure": "a guess, made by putting other elements into another crystal's structure, and relaxing or resizing it with learned potentials"}, "values": {"is_altermagnet": false, "largest_spin_moment_within_a_sphere_μB": 3.93}, "ground_state": {"method": "r²SCAN", "program": "dft", "energy_above_hull_meV_per_atom": 35, "magnetic_order": "antiferromagnetic"}, "notes_on_the_results": {"notes": ["It isn't an altermagnet, since a translation takes one spin's atoms to the other's, which makes the two spins' bands the same at every k-point. None of the orders that were searched is one."]}}